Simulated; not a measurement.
{"property": "segregation of a dopant, solute or vacancy to a planar fault", "host": "AlN", "host_structure": "wurtzite", "fault": "I2 stacking fault on (0 0 0 1)", "guest": "P on a site of N, neutral", "series": ["Guests on sites of N at the I2 stacking fault on (0 0 0 1) in wurtzite AlN"], "definition": "A segregation energy is that of the cell with the guest at a site, less that with it at the reference, 12.2 Å from the fault's middle. A negative one means that the fault binds the guest. The record is for this charge alone, which needn't be the stable one.", "method": "r²SCAN, with plane waves and PAW, in a fixed periodic cell of 240 sites, in which the faults lie 25 Å apart and the guest 10.8 Å from its images. The learned potential PET-MAD, which knows no charge, relaxed 24 starts, with the guest or its neighbours pushed off each site. r²SCAN relaxed every atom, from each ideal site, shaken and without symmetry. The plane waves faded out smoothly about a cutoff of 510 eV, with Gaussian smearing of 0.01 eV, and energies are taken to zero width. The k-mesh was 2×2×1, shifted off Γ. The DFT code's search for lower electronic states ran on each final structure, and included magnetic ones. HSE06 and PBEsol repeated the main sites as single points on r²SCAN's structures, at 480 and 480 eV. The structures were scaled by 1.002 for PBEsol, which brings the pure host to that functional's own volume. There is no spin–orbit coupling, and no vibration or temperature. Neighbours are listed out to 2.30 Å, or to 1.22 times the nearest one's distance if that is more.", "known_errors": "No segregation energy has been checked against a measurement. Wider or longer cells moved ten guests' energies by 0.003 eV (3%) on average, and at most by 0.019. A search with about three times the starts, and harder shakes, changed one of 32 cases drawn at random by over 0.01 eV: an interstitial H, by 0.08. None of those guests had a lone pair.", "segregation_energy_on_the_site_nearest_the_fault's_middle_eV": {"r2SCAN": -0.28, "HSE06": -0.293, "PBEsol": -0.259}, "agreement": "The methods agree on the sign. They span 0.034, or 12% of their mean size.", "sites": [{"height_ang": -0.31, "segregation_energy_eV": {"r2SCAN": -0.28, "HSE06": -0.293, "PBEsol": -0.259}, "r2SCAN": {"without_the_guest": {"stacking": "cubic", "neighbours_ang": "3 Al at 1.894, 1 Al at 1.909", "bader_charge_e": -2.49}, "neighbours_ang": "3 Al at 2.184, 1 Al at 2.216", "move_off_the_site_ang": 0.04, "bader_charge_e": -2.35, "gap_on_a_mesh_that_misses_the_band_edges_eV": 3.85}}, {"height_ang": 2.21, "segregation_energy_eV": {"r2SCAN": -0.169, "HSE06": -0.177, "PBEsol": -0.156}, "r2SCAN": {"without_the_guest": {"stacking": "cubic", "neighbours_ang": "3 Al at 1.894, 1 Al at 1.908", "bader_charge_e": -2.5}, "neighbours_ang": "3 Al at 2.185, 1 Al at 2.198", "move_off_the_site_ang": 0.02, "bader_charge_e": -2.37, "gap_on_a_mesh_that_misses_the_band_edges_eV": 4.13}}, {"height_ang": -2.81, "segregation_energy_eV": {"r2SCAN": -0.068}, "r2SCAN": {"without_the_guest": {"stacking": "hexagonal", "neighbours_ang": "3 Al at 1.890, 1 Al at 1.896", "bader_charge_e": -2.5}, "neighbours_ang": "3 Al at 2.180, 1 Al at 2.216", "move_off_the_site_ang": 0.01, "bader_charge_e": -2.36, "gap_on_a_mesh_that_misses_the_band_edges_eV": 3.84}}, {"height_ang": 4.71, "segregation_energy_eV": {"r2SCAN": 0.042}, "r2SCAN": {"without_the_guest": {"stacking": "hexagonal", "neighbours_ang": "3 Al at 1.890, 1 Al at 1.896", "bader_charge_e": -2.5}, "neighbours_ang": "3 Al at 2.181, 1 Al at 2.199", "move_off_the_site_ang": 0.0, "bader_charge_e": -2.38, "gap_on_a_mesh_that_misses_the_band_edges_eV": 4.32}}, {"height_ang": -10.29, "segregation_energy_eV": {"r2SCAN": 0.0}, "r2SCAN": {"without_the_guest": {"stacking": "hexagonal", "neighbours_ang": "3 Al at 1.890, 1 Al at 1.896", "bader_charge_e": -2.5}, "neighbours_ang": "3 Al at 2.182, 1 Al at 2.214", "move_off_the_site_ang": 0.03, "bader_charge_e": -2.37, "gap_on_a_mesh_that_misses_the_band_edges_eV": 4.11}}, {"height_ang": 12.18, "role": "the reference", "stands_at_eV": 0.0, "r2SCAN": {"without_the_guest": {"stacking": "hexagonal", "neighbours_ang": "3 Al at 1.890, 1 Al at 1.896", "bader_charge_e": -2.5}, "neighbours_ang": "3 Al at 2.182, 1 Al at 2.214", "move_off_the_site_ang": 0.03, "bader_charge_e": -2.37, "gap_on_a_mesh_that_misses_the_band_edges_eV": 4.18}}], "change_in_the_fault's_energy_for_each_percent_of_those_sites_mJ_per_m2": {"about": "It's an estimate for dilute guests spread at random, with no segregation. One part sums the energies on the 4 atomic planes of N nearest the fault, and is uncertain by about 0.4, from the reference alone. The other is from the fault's own stress, as each per cent changes the lattice by +0.245%, taken as alike along all axes.", "r2SCAN": -2.0, "its_parts": {"from_the_sites": -9.1, "from_the_lattice": 7.1}}, "relaxation_volume_at_the_reference_from_the_cell's_pressure_r2SCAN_ang3": 15.4, "clean_fault_r2SCAN": {"energy_mJ_per_m2": 210, "expansion_along_the_normal_ang": 0.069, "volume_for_each_site_ang3": 10.44}, "perfect_crystal_r2SCAN": {"space_group": "P6_3mc (186)", "unstrained_cell_to_which_the_indices_refer": {"a_ang": 3.107, "b_ang": 3.107, "c_ang": 4.979, "alpha": 90.0, "beta": 90.0, "gamma": 120.0}, "bulk_modulus_at_fixed_shape_and_sites_GPa": 211, "unstrained_gap_eV": 4.91}, "structures_r2SCAN": {"about": "The atoms are those nearest the guest, in Å from it, with z along the fault's normal.", "cell_ang": [[9.321, -5.382, 0.0], [0.0, 10.763, 0.0], [-1.554, -0.897, 24.964]], "at_a_height_of_-0.31_ang": ["P 0.000 0.000 0.000", "Al 1.779 1.027 0.742", "Al 0.000 -2.055 0.742", "Al -1.779 1.027 0.742", "Al 0.000 0.000 -2.216", "N -1.602 -0.925 -2.552", "N 1.602 -0.925 -2.552", "N 0.000 1.850 -2.552", "N 1.602 2.759 0.042", "N 3.190 0.008 0.042", "N -1.589 -2.767 0.042", "N 1.589 -2.767 0.042", "N -3.191 0.008 0.042", "N -1.602 2.759 0.042", "N 1.602 0.925 2.630", "N 0.000 -1.850 2.630", "N -1.602 0.925 2.630"], "at_the_reference": ["P 0.000 0.000 0.000", "Al -1.781 1.028 0.730", "Al 0.000 -2.056 0.730", "Al 1.781 1.028 0.730", "Al 0.000 0.000 -2.214", "Al 0.000 0.000 3.074", "N 1.600 0.924 -2.562", "N 0.000 -1.848 -2.562", "N -1.600 0.924 -2.562", "N 1.607 2.752 0.030", "N 3.187 0.015 0.030", "N -1.580 -2.768 0.030", "N 1.580 -2.768 0.030", "N -3.187 0.015 0.030", "N -1.607 2.752 0.030", "N -1.605 0.927 2.598", "N 0.000 -1.853 2.598", "N 1.605 0.927 2.598"]}, "run_times": ["r²SCAN relaxation of the perfect crystal, in the DFT code (4 atoms): 10 s on 8 vCPUs (AMD EPYC).", "r²SCAN relaxation of a fault, with single points of it and of the perfect crystal, in the DFT code (20 atoms): 39 s on 16 vCPUs (AMD EPYC).", "a search of a guest's sites and forms on the learned potential PET-MAD (240 atoms): 215 s on 16 vCPUs (AMD EPYC).", "r²SCAN runs of the wide cell without a guest, in the DFT code, 2 runs (240 atoms): 20 to 79 s each on 16 vCPUs (AMD EPYC).", "r²SCAN relaxation and single point of a guest at one site, in the DFT code, 6 runs (240 atoms): 216 to 404 s each on 16 vCPUs (Intel Xeon).", "HSE06 single points on r²SCAN's structures, in the DFT code (240 atoms): 46 s on one H100.", "PBEsol search for the perfect crystal's volume, in the DFT code (4 atoms): 4 s on 8 vCPUs (AMD EPYC).", "PBEsol single points on r²SCAN's structures, in the DFT code, 3 runs (240 atoms): 100 to 149 s each on 16 vCPUs (Intel Xeon, Intel Xeon 6975P-C)."]}